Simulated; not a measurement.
{"formula": "CuIrSiS4", "space_group": "Imma", "property": "lattice thermal conductivity", "of": {"temperature_K": 300}, "method": {"name": "the phonons' Boltzmann equation with three-phonon, four-phonon and isotope scattering, and wave-like tunnelling between branches, on forces from r²SCAN", "program": "The DFT code, phono3py 4.13 and FourPhonon 1.3, with our own scripts for the force constants", "known_error": "In our test of r²SCAN near 300 K on 44 crystals that are bonded in three dimensions, it lay typically 13% above single crystals' measured values and 50% above polycrystals', and one in ten was off by a factor of 2."}, "notes": ["The conductivity is a mean over directions, for the perfect lattice as it is at 0 K, whether or not that survives to this temperature.", "The force constants were fitted to the forces in 100 randomly displaced supercells, with Born charges found by perturbation theory with r²SCAN.", "The strongest bonds set the cubic forces' share, which says little of a loosely held atom.", "The carriers' medians are weighted by the heat that each mode carries, and that of the free path needn't be the product of the other two. These medians follow whichever modes still carry the heat, so more scattering can raise them.", "Branches are counted from the lowest at each wavevector.", "The phonons' mesh has 630 wavevectors, and a listed mode's share of the heat is that of all its equivalent wavevectors together. The modes nearest Γ also stand for the longer waves that the mesh misses, so their shares, and those of the lowest frequencies, depend on the mesh.", "Tunnelling between branches is in the conductivity, and is left out of the shares of the heat and of the medians.", "The crystal is taken as perfectly ordered, and any mixing of its elements on one kind of site, as in a solid solution, would usually lower the conductivity, and greatly if their masses differ widely.", "An element's sites are numbered in the order in which the structure lists them.", "Wavevectors q are in the reciprocal axes of the conventional cell.", "The values leave out spin–orbit coupling.", "The remaining notes are on the crystal's structure and ground state.", "r²SCAN puts Cu's and Ag's filled d levels too high, so such a compound's gap is typically 0.6 to 1.1 eV too narrow, and can close."], "values": {"conductivity_W_per_m_K": 17, "conductivity_by_axis_W_per_m_K": {"a": 16, "b": 19, "c": 17}, "isotopically_pure_conductivity_W_per_m_K": 17, "conductivity_in_100_nm_grains_W_per_m_K": 6.9, "conductivity_by_axis_within_one_100_nm_grain_W_per_m_K": {"a": 7.2, "b": 7.7, "c": 5.9}, "frequency_below_which_heat_is_carried_in_100_nm_grains_cm-1": {"50%": 79, "90%": 209}, "percent_of_heat_by_the_lowest_three_branches_in_100_nm_grains": 70, "lattice_thermal_diffusivity_mm2_per_s": 8.1, "isochoric_heat_capacity_MJ_per_m3_K": 2.13, "heat_carriers": {"median_free_path_nm": 200, "median_speed_km_per_s": 3.2, "median_lifetime_ps": 55, "percent_of_heat_capacity_that_carries_half_the_heat": 0.68}, "frequency_below_which_heat_is_carried_cm-1": {"50%": 56, "90%": 152}, "percent_of_heat_by_frequency_cm-1": {"0 to 40": 29, "40 to 60": 25, "60 to 80": 21, "80 to 100": 11, "100 to 120": 1, "120 to 140": 1, "140 to 160": 2, "160 to 180": 3, "180 to 200": 1, "over 200": 4}, "percent_of_heat_by_branch": {"1": 31, "2": 35, "3": 21, "4": 0, "5": 0, "6": 0, "7 to 42": 12}, "modes_that_carry_the_most_heat": [{"branch": 2, "at": "q = (1/9, 1/7, 1/5)", "equivalent_wavevectors": 8, "frequency_cm-1": 39, "speed_km_per_s": 3.5, "lifetime_ps": 110, "percent_of_heat": 2.4}, {"branch": 3, "at": "q = (1/9, 1/7, 1/5)", "equivalent_wavevectors": 8, "frequency_cm-1": 65, "speed_km_per_s": 5.2, "lifetime_ps": 46, "percent_of_heat": 2.4}, {"branch": 3, "at": "q = (1/9, 0, 1/5)", "equivalent_wavevectors": 4, "frequency_cm-1": 52, "speed_km_per_s": 5.7, "lifetime_ps": 67, "percent_of_heat": 2.3}, {"branch": 3, "at": "q = (0, 0, 1/5)", "equivalent_wavevectors": 2, "frequency_cm-1": 39, "speed_km_per_s": 5.5, "lifetime_ps": 110, "percent_of_heat": 2.2}, {"branch": 2, "at": "q = (1/9, 0, 0)", "equivalent_wavevectors": 2, "frequency_cm-1": 20, "speed_km_per_s": 3.7, "lifetime_ps": 340, "percent_of_heat": 2.2}, {"branch": 1, "at": "q = (1/9, 1/7, 1/5)", "equivalent_wavevectors": 8, "frequency_cm-1": 34, "speed_km_per_s": 3.2, "lifetime_ps": 100, "percent_of_heat": 2.0}, {"branch": 3, "at": "q = (0, 1/7, 0)", "equivalent_wavevectors": 2, "frequency_cm-1": 41, "speed_km_per_s": 5.9, "lifetime_ps": 87, "percent_of_heat": 2.0}, {"branch": 3, "at": "q = (0, 1/7, 1/5)", "equivalent_wavevectors": 4, "frequency_cm-1": 58, "speed_km_per_s": 5.7, "lifetime_ps": 55, "percent_of_heat": 1.9}], "heat_capacity_weighted_anharmonic_linewidth_percent_of_frequency": 1.1, "cubic_forces_at_classical_thermal_displacements_percent_of_harmonic": 14, "four_phonon_percent_of_heat_carrying_phonons_scattering": 6, "tunnelling_percent_of_conductivity": 1}, "structure": {"cell": {"a": 6.84, "b": 7.052, "c": 9.648}, "sites": [["Cu", "4e", 0, 0.25, 0.6207], ["Si", "4c", 0.25, 0.25, 0.25], ["Ir", "4a", 0, 0, 0], ["S", "8h", 0, -0.02, 0.7559], ["S", "8i", 0.2284, 0.25, 0.0139]], "relaxed_in": "r²SCAN", "starting_structure": "a guess, made by putting other elements into a known structure and scaling its cell"}, "ground_state": {"method": "r²SCAN", "program": "dft", "energy_above_hull_meV_per_atom": 0, "magnetic_order": "none"}, "notes_on_the_results": {"notes": ["The conductivity would be 6% higher without four-phonon scattering, and unchanged in the relaxation-time approximation.", "Our own correction for the longest sound waves, which phono3py's mesh samples poorly, gives 14% of the conductivity.", "The grains' walls are taken to scatter every phonon. The conductivity in grains includes 0.24 W/(m K) of tunnelling, which was calculated again with the walls' scattering added to the modes' widths. The values by axis within one grain include tunnelling.", "By the fitted force constants, the lowest optical mode at Γ is 113 cm⁻¹, moving the atoms mostly along b, with 95% of its kinetic energy on Cu; and the lowest mode of the waves that double the cell, at q = (1/2, 0, 1/2), is 70 cm⁻¹, moving the atoms mostly along b, with 59% of its kinetic energy on Ir, 23% on S (15% on S2) and 14% on Cu. A mode can be low because its atoms are heavy, so these shares needn't show which atom is held most loosely.", "A separate calculation of its harmonic spectrum, by frozen waves, found no imaginary mode at its own wavevectors."]}, "run_times": {"this_property": ["Drawing of randomly displaced supercells: 2 s on 4 vCPUs (AMD EPYC).", "r²SCAN single point, 98 runs: from 8 s (42 atoms, 12 k-points) to 24 s (70 atoms, 12 k-points) on 16 vCPUs (AMD EPYC), summing to 24 min.", "r²SCAN single point, 6 runs (42 atoms, 9 k-points): 17 to 23 s each on 4 vCPUs (AMD EPYC), summing to 2.2 min.", "r²SCAN DFPT permittivity and Born charges with their ground state (14 atoms, 5×5×5 k-mesh, further k-points of its own for the field's response): 32 s on 16 vCPUs (AMD EPYC).", "phono3py and FourPhonon, phonon Boltzmann transport with three-phonon scattering and randomly sampled four-phonon processes, after a fit of force constants to given forces (14 atoms, 630 three-phonon q-points): 4.0 min on 16 vCPUs (AMD EPYC).", "Together these used 7.8 vCPU-hours."]}}